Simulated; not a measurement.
{"series": "Ga in place of Cu at the dislocations of Cu", "what_changes": "the dislocation", "about": "These values are gathered from the members' own records, and the series may have further members that aren't given here. A pair of members is compared in the methods that have both. The methods disagree on it if two put it in opposite orders, each by more than any stated margin, and it's otherwise too close to tell if one is within that margin. Signs are counted likewise. A percentage is null where the mean size is within the margin. Agreement between methods doesn't show that they're right.", "quantities": [{"quantity": "the binding energy at the best place found, in eV (positive for attraction)", "methods_and_checks": ["Plane-wave PAW DFT, on periodic arrays of dislocations 1 to 4 nm apart. PBEsol relaxed the structures, or RPBE those of Fe, Co and Ni, and the other methods are single points. This kind of calculation narrowly missed its check against measurements. r²SCAN gave 9 of 13 bindings within a factor of 1.5 (median error 18%), while H in Al, N in Fe, O in Ta and Ag in Al were 36 to 70% too weak. Differences between like cases had 13 of 16 signs right, but a median error of 53%, where 50% was allowed. That covers only the hosts Al, Fe, Ni, Cu, Ag, Ta and W."], "members": [{"member": "1/2⟨110⟩ 60° dislocation", "PBEsol": 0.12, "r²SCAN": 0.11, "RPBE": 0.07}, {"member": "1/2⟨110⟩ edge dislocation", "PBEsol": 0.13, "r²SCAN": 0.12, "RPBE": 0.11}], "agreement": {"margin": 0.03, "all methods": {"on_each_member's_sign": {"agree": 2, "disagree": 0}, "on_each_pair's_order": {"agree": 0, "disagree": 0, "too_close_to_tell": 1}}, "r²SCAN against PBEsol": {"on_each_member's_sign": {"agree": 2, "disagree": 0}, "on_each_pair's_order": {"agree": 0, "disagree": 0, "too_close_to_tell": 1}, "mean_difference": -0.01, "mean_absolute_difference_as_percent_of_the_mean_size": 8.0, "mean_absolute_difference_in_changes_between_members_as_percent_of_their_mean_size": null}, "RPBE against PBEsol": {"on_each_member's_sign": {"agree": 2, "disagree": 0}, "on_each_pair's_order": {"agree": 0, "disagree": 0, "too_close_to_tell": 1}, "mean_difference": -0.035, "mean_absolute_difference_as_percent_of_the_mean_size": 28.0, "mean_absolute_difference_in_changes_between_members_as_percent_of_their_mean_size": null}}}]}